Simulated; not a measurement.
{"series": "Ti at the Σ5 (310)[001] symmetric tilt boundary of bcc metals", "what_changes": "the host", "about": "These values are gathered from the members' own records, and the series may have further members that aren't given here. A pair of members is compared in the methods that have both. The methods disagree on it if two put it in opposite orders, each by more than any stated margin, and it's otherwise too close to tell if one is within that margin. Signs are counted likewise. A percentage is null where the mean size is within the margin. Agreement between methods doesn't show that they're right.", "quantities": [{"quantity": "segregation energy, in eV: the guest's lowest form at the boundary less its lowest in the bulk, so negative where it's bound", "methods_and_checks": ["r²SCAN relaxations, from a learned potential's search, with the other methods as single points on those structures, scaled to their own lattices. They're at 0 K, with one guest in a small periodic cell. In our tests on 14 cases in metals, twice the area moved the lowest segregation energy by 0.04 eV on average (6% of the mean size, and at most 0.20 eV), and the change in the work of separation by 0.05 eV on average (5% of the mean size, and at most 0.39 eV). Harder searches on other potentials found a form over 0.05 eV lower, in the bulk or at the boundary, in none of 40 random cases, and on the faces in 1 of 40. This sort missed its lab check, of segregation energies in metals. Differences between guests' enthalpies in one metal were off by 0.43 eV, or 139% of their measured size. The median of three of our higher-energy boundaries stood for a polycrystal. Ours is the lowest site's energy at 0 K, while a measurement is made hot, and averages over many sites."], "members": [{"member": "Mo", "r²SCAN": 0.05, "PBEsol": 0.06, "RPBE": 0.06}, {"member": "W", "r²SCAN": 0.09, "PBEsol": 0.13, "RPBE": 0.13}], "agreement": {"margin": 0.05, "all methods": {"on_each_member's_sign": {"agree": 1, "disagree": 0, "too_close_to_tell": 1}, "on_each_pair's_order": {"agree": 0, "disagree": 0, "too_close_to_tell": 1}}, "PBEsol against r²SCAN": {"on_each_member's_sign": {"agree": 1, "disagree": 0, "too_close_to_tell": 1}, "on_each_pair's_order": {"agree": 0, "disagree": 0, "too_close_to_tell": 1}, "mean_difference": 0.025, "mean_absolute_difference_as_percent_of_the_mean_size": 35.7, "mean_absolute_difference_in_changes_between_members_as_percent_of_their_mean_size": null}, "RPBE against r²SCAN": {"on_each_member's_sign": {"agree": 1, "disagree": 0, "too_close_to_tell": 1}, "on_each_pair's_order": {"agree": 0, "disagree": 0, "too_close_to_tell": 1}, "mean_difference": 0.025, "mean_absolute_difference_as_percent_of_the_mean_size": 35.7, "mean_absolute_difference_in_changes_between_members_as_percent_of_their_mean_size": null}}}, {"quantity": "change in the ideal work of separation, in eV for each guest, when the boundary is parted into two free faces, with the guest in its lowest form on or just under either face", "methods_and_checks": ["r²SCAN relaxations, from a learned potential's search, with the other methods as single points on those structures, scaled to their own lattices. They're at 0 K, with one guest in a small periodic cell. In our tests on 14 cases in metals, twice the area moved the lowest segregation energy by 0.04 eV on average (6% of the mean size, and at most 0.20 eV), and the change in the work of separation by 0.05 eV on average (5% of the mean size, and at most 0.39 eV). Harder searches on other potentials found a form over 0.05 eV lower, in the bulk or at the boundary, in none of 40 random cases, and on the faces in 1 of 40. This sort passed its lab check, of the sign of a guest's effect on cohesion in metals. Most of those measurements are loose, and the size of the change is unchecked."], "members": [{"member": "Mo", "r²SCAN": -0.37, "PBEsol": -0.41, "RPBE": -0.34}, {"member": "W", "r²SCAN": -0.93, "PBEsol": -0.92, "RPBE": -0.88}], "agreement": {"margin": 0.05, "all methods": {"on_each_member's_sign": {"agree": 2, "disagree": 0}, "on_each_pair's_order": {"agree": 1, "disagree": 0}}, "PBEsol against r²SCAN": {"on_each_member's_sign": {"agree": 2, "disagree": 0}, "on_each_pair's_order": {"agree": 1, "disagree": 0}, "mean_difference": -0.015, "mean_absolute_difference_as_percent_of_the_mean_size": 3.8, "mean_absolute_difference_in_changes_between_members_as_percent_of_their_mean_size": 8.9}, "RPBE against r²SCAN": {"on_each_member's_sign": {"agree": 2, "disagree": 0}, "on_each_pair's_order": {"agree": 1, "disagree": 0}, "mean_difference": 0.04, "mean_absolute_difference_as_percent_of_the_mean_size": 6.2, "mean_absolute_difference_in_changes_between_members_as_percent_of_their_mean_size": 3.6}}}]}